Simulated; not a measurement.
{"formula": "RhPoCl", "space_group": "C2/m", "property": "orbital make-up of the electronic states", "method": {"name": "r²SCAN+rVV10, with Löwdin's projections of the states", "program": "our DFT code", "known_error": "In our tests on 61 crystals, our DFT code and VASP agreed within 0.05 eV on a centre and 1 point on a share nine times in ten, but another choice of orbitals often changes a share by 10 to 60% of itself, and typically moves a centre by 0.1 eV, or by 0.3 for an early metal's d and 0.7 for a metal's p."}, "notes": ["Our DFT code projects the states on free atoms' orbitals, made orthogonal by Löwdin's method, and our own script averages over energy, so counts and shares are approximate.", "A shell's centre is the mean energy of the middle 80% of its filled states, over all its element's atoms, and its marks are the means around their 10% and 90% points. Its count includes its share of the bonds, so a formally empty shell has one too.", "Energies are from the valence-band top, and states are counted down to −12 eV, or −17 for Po 6p and Cl 3p. A shell may have gaps between its marks, so its centre is a mean and needn't be a level. Weight in a distant band can pull a mark far out, and the centre too.", "The shares of the highest filled and the lowest empty state are means over any states that are degenerate with them. Those within 0.3 eV can differ, since a flatter band nearby can outweigh that state.", "The rest of the states lies in shells that aren't named, such as most elements' outer s, or in no orbital, as between the atoms. Most metals' empty p shells aren't projected on, so their neighbours' counts and shares take in part of that weight.", "These states are calculated without spin–orbit coupling, which would split Po 6p.", "The remaining notes are on the crystal's structure and ground state.", "Nearly all the compounds of Po from which the hull is built are copies of like elements' compounds, so a missing competing phase is likelier than usual."], "caution": "The crystal's structure or ground state is in some doubt; see the notes after the results.", "structure": {"cell": {"a": 13.296, "b": 3.745, "c": 6.741, "beta": 120.2}, "sites": [["Rh", "4i", 0.2505, 0, 0.2408], ["Po", "4i", 0.1285, 0, 0.4548], ["Cl", "4i", 0.368, 0, 0.0421]], "relaxed_in": "r²SCAN+rVV10", "starting_structure": "a guess, made by putting other elements into another crystal's structure, with its cell estimated from like compounds, by learned potentials and a fit to DFT's volumes"}, "values": {"filled_shells": {"Rh 4d": {"electrons_per_atom": 8.1, "centre_eV": -1.93, "lower_mark_eV": -4.6, "upper_mark_eV": -0.7}, "Po 6p": {"electrons_per_atom": 3.8, "centre_eV": -3.04, "lower_mark_eV": -5.3, "upper_mark_eV": -0.9}, "Cl 3p": {"electrons_per_atom": 5.4, "centre_eV": -4.26, "lower_mark_eV": -5.5, "upper_mark_eV": -1.4}}, "shares_within_0.3_eV_of_the_valence_band_top_percent": {"Rh 4d": 56, "Po 6p": 23, "Cl 3p": 16, "the rest": 5}, "shares_within_0.3_eV_of_the_conduction_band_bottom_percent": {"Rh 4d": 52, "Po 6p": 34, "Cl 3p": 7, "the rest": 7}, "shares_of_the_highest_filled_state_percent": {"Rh 4d": 49, "Po 6p": 34, "Cl 3p": 14, "the rest": 3}, "shares_of_the_lowest_empty_state_percent": {"Rh 4d": 58, "Po 6p": 30, "Cl 3p": 4, "the rest": 8}}, "ground_state": {"method": "r²SCAN+rVV10", "program": "our DFT code", "energy_above_hull_meV_per_atom": 0, "magnetic_order": "none"}, "notes_on_the_results": {"notes": ["The remaining notes are on the crystal's structure and ground state.", "In our tests on compounds of Rh, Ir, Pd, Pt or Au with oxygen or a halogen, so narrow a gap in r²SCAN+rVV10 was typically 45 to 65% narrower than HSE06's, which may itself be too wide."]}, "run_times": {"this_property": ["Our DFT code, r²SCAN+rVV10 single point with density of states (6 atoms, 320 k-points, 2,560-point k-mesh for the density of states): 25 s on 16 vCPUs (AMD EPYC)."]}}